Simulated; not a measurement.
{"film": "amorphous In–Ga–Zn oxide (In:Ga:Zn = 5:1:6)", "defect": "an oxygen vacancy", "series": "Oxygen vacancies in amorphous In–Ga–Zn oxide (In:Ga:Zn = 5:1:6), from site to site", "method": "Plane-wave PAW DFT in our DFT code, at the one k-point (¼, ¼, ¼) and at the film's own fixed lattice. r²SCAN found the structures, with the middle of a smooth cutoff at 330 eV in the searches and then at 540 eV. HSE06, DD-PBE0 and HISS are single points at those structures, at 510 eV. DD-PBE0 has 1/ε∞ = 0.256 of exact exchange, by the film's calculated ε∞, and HISS is a double range-separated hybrid. An even number of electrons was relaxed without spin, and then tested for a lower magnetic state in r²SCAN, but in the hybrids only at saddles with a narrow gap. \"HSE06, relaxed\" is no single point, but has each structure converged again in HSE06. At each charge DFT relaxed starting structures about the site, and for a full shell that stayed there a learned potential proposed more. The lowest form at the site was taken, which needn't be the lowest in the cell. Where hops were searched, it then settled, step by step, into any lower minimum that it reaches with its electrons kept, either over less than 0.2 eV or, if that minimum is no hop away, by a way no higher than its lowest hop. Values are for the settled form unless they say otherwise. A vacancy lies at that O site of the perfect film which is left over when all O are matched to those by the least movement, so it can move while trapped electrons stay on some of the same metals. An ionised one often settles at another site, and its main level then includes that move. Annealing, which wasn't done, would let an ionised one find lower sites and the glass close up further about it, and so raise its levels. A hop moves an O or H by over 1.5 Å to another site, or changes what an H is bonded to. It keeps any trapped electrons at every minimum and saddle on its way, and in r²SCAN has a barrier back of at least 0.15 eV. Its barrier is r²SCAN's highest saddle over the start, with no zero-point energy or correction for images. Where it has several, those within 0.1 eV of that one were tested too, and some lower ones, as where its prefactor is large. Its rate adds the waiting time over any of them that lengthens the wait by a quarter or more in some method. An untested one may still be the slowest. A rate is along that one way, and counts no time in any minimum but the start. A hop's end may fall further. A single hop may be undone, so these aren't the activation energies of diffusion. Climbing-image nudged elastic bands (NEBs) ran towards the likeliest neighbouring minima. A saddle was sought at each hump, and any that converged was relaxed down both sides, until saddles, or NEBs with no hump, joined the two ends, or a few rounds had run. The lowest hops found are given, with each sort of end in turn. Rates are from harmonic transition-state theory with quantum modes and no thermal expansion, times Skodje and Truhlar's tunnelling factor for a parabolic barrier. A prefactor is one saddle's rate divided by exp(−barrier/kT), so it includes the zero-point energy, which the barrier leaves out. Every method's rate has r²SCAN's prefactor, in which any other mode within 15 cm⁻¹ of zero counts as 15. The modes are the whole cell's, at the lower cutoff. Structures and charges are r²SCAN's. In, Ga and Zn count as bonded to O within 2.65, 2.35 and 2.5 Å, and to H within 2.45, 2.2 and 2.25. A bond to O is broken or made if it passes that by 0.15 Å on both sides. Coordinates are in Å from the O, the vacant site, the H or the middle of two H.", "film's_making": "The film is modelled by 7 cubic, periodic and stoichiometric cells of 162 atoms, with no surface and no hydrogen of their own. A learned potential cooled each from a melt, at 10 K/ps from 1,900 to 700 K, at no pressure. 1 more of this film's cells was dropped for beginning to crystallise. r²SCAN relaxed the cells to zero pressure, though a cube keeps a shear stress of about 1 GPa, and aged them: it put a vacancy (neutral, and +2) or a proton at each O, or a hydride beside each metal atom, relaxed, undid that and relaxed again, and kept any form that was over 0.04 eV lower with no O–O or metal–metal bond. A wider search can still find lower ones. A sputtered or ALD film isn't made so, and its structure may differ.", "known_errors": "At 34 sites r²SCAN's search was repeated with twice the effort and another seed. Of their 50 lowest barriers, 37 stayed within 0.05 eV. The rest moved by a median of 24%, and three several-fold, mostly as the defect began in another form. At the full cutoff and with opposite finite differences, 12 hops' r²SCAN prefactors moved by 0.08 of a decade (root mean square; 20%), but the harmonic approximation itself wasn't tested. Converged again in cells eight times as large, in r²SCAN at the lower cutoff, 61 barriers moved by 0.10 eV (root mean square; 12% of their mean), and most where the defect rearranges the film widely. Nine more had saddles whose filled level lay over r²SCAN's conduction edge or within 0.3 eV of it, and at least four of those ionised. Even with their electrons kept at the defect, the nine fell by 25% on average (17% in HSE06 at those structures), and two by over 75%. At the same structures, 31 r²SCAN barriers differed in VASP by 0.05 eV (root mean square; 6%). Against the RPA at the same structures, 36 barriers of defects with H were on average 12% lower in r²SCAN, and 7 to 8% in HSE06 and DD-PBE0, while HISS's scattered by 12%. For 24 of bare vacancies, the root mean square difference was 5% in HSE06 and DD-PBE0, 10% in r²SCAN and 14% in HISS. ", "lab_check": "We found no measured barrier or rate that is known to be this defect's, so these values are unchecked. Models of films' anneals and transistors' drift that were built on like calculations have missed their tests against measurements.", "cell": {"atoms": "In30 Ga6 Zn36 O90", "side_Å": 12.78, "film's_density_g/cm³": 6.14}, "site": "cell 3, site 97 (In4), an O that was chosen at random, apart from its cell's others", "charges": [{"charge": "+2", "start": {"vacant_O_site_in_the_perfect_film": {"its_metals_(and_how_many_O_each_has)": "In at 1.99 Å (4 O), In at 2.19 Å (6 O), In at 2.20 Å (6 O), In at 2.24 Å (6 O)", "Bader_charge_e": -1.27, "electron's_potential_energy_over_the_mean_at_O_eV": -0.41}}, "search": "12 relaxations at neighbouring places, 40 NEBs and 41 saddles", "hops": [{"hop": "the vacancy moves", "saddles_on_the_way": 4, "at_the_highest": "a rearrangement on the way", "film's_change": {"furthest_move": "O by 2.35 Å", "move_over_0.5_Å": "14 O, 7 In and 1 Zn", "bonds_broken": "7 In–O and 5 Zn–O", "bonds_made": "8 In–O and 4 Zn–O"}, "saddle": {"its_unstable_mode_moves_most": "In", "moving_O's_metals": "Ga at 1.82 Å (4 O), In at 2.09 Å (6 O), In at 2.12 Å (6 O)", "atoms_within_3.5_Å_of_the_moving_O_xyz": "O 0.00 0.00 0.00; Ga 0.30 1.66 -0.69; In -0.32 -1.92 -0.78; In 0.48 -0.25 2.05; Zn 2.67 -0.91 -0.43; O -0.53 2.80 0.48; O -0.06 -2.30 1.81; O 2.61 -0.26 1.38; O 2.10 2.02 -0.64; O -0.14 -1.00 -2.86; O 1.65 -2.53 -0.45; O -0.24 1.91 -2.41; O -1.48 0.46 2.74; O -3.02 1.05 -0.01; O -2.36 -2.17 -0.04; Zn -1.57 0.56 -2.87; In -2.18 2.04 1.51; O 1.38 1.81 2.56", "imaginary_wavenumber_cm⁻¹": 45}, "end": {"metals_about_the_emptied_site": "InZn2"}, "end_over_the_start_eV": {"r²SCAN": 0.47, "HSE06": 0.28, "DD-PBE0": 0.28, "HISS": 0.19, "HSE06, relaxed": 0.3}, "barrier_eV": {"r²SCAN": 0.64, "HSE06": 0.58, "DD-PBE0": 0.58, "HISS": 0.53, "HSE06, relaxed": 0.55}, "barrier's_range_across_methods": {"eV": 0.11, "percent_of_their_mean": 19}, "zero-point_change_eV": 0.03, "other_saddles_that_slow_it": [{"over_r²SCAN's_highest_eV": {"r²SCAN": -0.01, "HSE06": -0.1, "DD-PBE0": -0.1, "HISS": -0.09}, "imaginary_wavenumber_cm⁻¹": 63, "zero-point_change_eV": 0.03, "prefactor_THz": {"100 °C": 0.36, "250 °C": 0.41, "400 °C": 0.44}}], "rates": {"100 °C": {"prefactor_THz": 1.4, "log10_of_the_rate_per_second": {"r²SCAN": 2.9, "HSE06": 4.3, "DD-PBE0": 4.3, "HISS": 4.8, "HSE06, relaxed": 4.6}, "range_in_decades": 1.9}, "250 °C": {"prefactor_THz": 1.6, "log10_of_the_rate_per_second": {"r²SCAN": 5.4, "HSE06": 6.5, "DD-PBE0": 6.5, "HISS": 6.9, "HSE06, relaxed": 6.7}, "range_in_decades": 1.4}, "400 °C": {"prefactor_THz": 1.7, "log10_of_the_rate_per_second": {"r²SCAN": 6.8, "HSE06": 7.7, "DD-PBE0": 7.7, "HISS": 8.0, "HSE06, relaxed": 7.9}, "range_in_decades": 1.2}}, "notes": ["Its rates count the other saddle given too, while the barrier and the prefactor beside them are those of r²SCAN's highest alone. A height over it is from single points at both saddles, as the search left them, with spin tested only at a narrow gap. Relaxed HSE06 takes HSE06's."]}, {"hop": "the vacancy moves", "saddles_on_the_way": 3, "at_the_highest": "a rearrangement on the way", "film's_change": {"furthest_move": "O by 1.81 Å", "move_over_0.5_Å": "16 O, 6 In and 2 Zn", "bonds_broken": "5 In–O and 4 Zn–O", "bonds_made": "9 In–O and 6 Zn–O"}, "saddle": {"its_unstable_mode_moves_most": "O", "moving_O's_metals": "Ga at 1.81 Å (4 O), In at 2.23 Å (5 O)", "atoms_within_3.5_Å_of_the_moving_O_xyz": "O 0.00 0.00 0.00; Ga -1.03 -1.43 0.39; In -1.12 1.68 -0.96; In 1.58 0.13 2.36; O -0.47 0.62 -2.78; O -2.08 1.84 0.94; In 1.68 0.82 -2.35; O 2.58 1.46 -0.65; O -1.80 -2.16 -1.23; O -2.36 -1.11 1.63; O 1.17 2.19 2.02; O -0.33 -3.09 0.88; In -0.46 -1.58 -2.81; O -0.26 0.31 3.37; Zn 1.67 2.99 0.23; O 1.59 -1.18 -2.86", "imaginary_wavenumber_cm⁻¹": 52}, "end": {"metals_about_the_emptied_site": "InZn2"}, "end_over_the_start_eV": {"r²SCAN": 0.02, "HSE06": -0.14, "DD-PBE0": -0.14, "HISS": -0.16, "HSE06, relaxed": -0.13}, "barrier_eV": {"r²SCAN": 0.89, "HSE06": 0.84, "DD-PBE0": 0.85, "HISS": 1.0, "HSE06, relaxed": 0.83}, "barrier's_range_across_methods": {"eV": 0.17, "percent_of_their_mean": 19}, "zero-point_change_eV": -0.04, "rates": {"100 °C": {"prefactor_THz": 27.0, "log10_of_the_rate_per_second": {"r²SCAN": 1.5, "HSE06": 2.2, "DD-PBE0": 2.0, "HISS": -0.1, "HSE06, relaxed": 2.2}, "range_in_decades": 2.2}, "250 °C": {"prefactor_THz": 24.0, "log10_of_the_rate_per_second": {"r²SCAN": 4.8, "HSE06": 5.3, "DD-PBE0": 5.2, "HISS": 3.7, "HSE06, relaxed": 5.3}, "range_in_decades": 1.6}, "400 °C": {"prefactor_THz": 23.0, "log10_of_the_rate_per_second": {"r²SCAN": 6.7, "HSE06": 7.1, "DD-PBE0": 7.0, "HISS": 5.9, "HSE06, relaxed": 7.1}, "range_in_decades": 1.2}}}, {"hop": "the vacancy moves", "saddles_on_the_way": 2, "film's_change": {"furthest_move": "O by 1.88 Å", "move_over_0.5_Å": "12 O, 6 In and 2 Zn", "bonds_broken": "8 In–O and 3 Zn–O", "bonds_made": "7 In–O and 5 Zn–O"}, "saddle": {"its_unstable_mode_moves_most": "O", "moving_O's_metals": "In at 2.12 Å (5 O), In at 2.12 Å (5 O), In at 2.13 Å (5 O)", "atoms_within_3.5_Å_of_the_moving_O_xyz": "O 0.00 0.00 0.00; In 0.54 1.31 -1.57; In 0.88 -1.90 -0.36; In -0.73 -0.09 2.00; O 0.07 -2.01 1.68; O 1.50 -0.79 -2.19; O 1.62 2.34 -0.12; In 2.34 0.94 1.37; O -0.95 2.01 2.16; O -1.31 2.70 -1.04; O 1.05 0.43 3.18; Zn -0.81 3.31 0.78", "imaginary_wavenumber_cm⁻¹": 97}, "end": {"metals_about_the_emptied_site": "In4"}, "end_over_the_start_eV": {"r²SCAN": 0.68, "HSE06": 0.57, "DD-PBE0": 0.57, "HISS": 0.65, "HSE06, relaxed": 0.53}, "barrier_eV": {"r²SCAN": 1.04, "HSE06": 0.98, "DD-PBE0": 0.99, "HISS": 1.16, "HSE06, relaxed": 0.97}, "barrier's_range_across_methods": {"eV": 0.2, "percent_of_their_mean": 19}, "zero-point_change_eV": -0.03, "rates": {"100 °C": {"prefactor_THz": 33.0, "log10_of_the_rate_per_second": {"r²SCAN": -0.6, "HSE06": 0.3, "DD-PBE0": 0.1, "HISS": -2.2, "HSE06, relaxed": 0.5}, "range_in_decades": 2.7}, "250 °C": {"prefactor_THz": 29.0, "log10_of_the_rate_per_second": {"r²SCAN": 3.4, "HSE06": 4.0, "DD-PBE0": 3.9, "HISS": 2.3, "HSE06, relaxed": 4.2}, "range_in_decades": 1.9}, "400 °C": {"prefactor_THz": 28.0, "log10_of_the_rate_per_second": {"r²SCAN": 5.6, "HSE06": 6.1, "DD-PBE0": 6.0, "HISS": 4.7, "HSE06, relaxed": 6.2}, "range_in_decades": 1.5}}}]}, {"charge": "0", "start": {"vacant_O_site_in_the_perfect_film": {"its_metals_(and_how_many_O_each_has)": "In at 1.99 Å (4 O), In at 2.19 Å (6 O), In at 2.20 Å (6 O), In at 2.24 Å (6 O)", "Bader_charge_e": -1.27, "electron's_potential_energy_over_the_mean_at_O_eV": -0.41}, "trapped_electrons": {"of_the_highest_filled_level": "In with 3 O has 23% (and gains 0.79 e), In with 5 O has 7% (and gains 0.23 e)", "closest_of_those_metals": "In–In at 3.07 Å, against 3.63 in the perfect film"}}, "search": "13 relaxations at neighbouring places, 17 NEBs and 17 saddles", "ionising": "It can give electrons to the conduction band. In r²SCAN the lowest such way found has its top 0.55 eV over the start. That is only an upper bound, and has no rate, since the band lies well over its true edge at this k-point. That way is lower than any hop that was found at this charge, so in r²SCAN it would probably ionise first.", "hops": [{"hop": "the vacancy moves", "saddles_on_the_way": 1, "film's_change": {"furthest_move": "O by 3.12 Å", "move_over_0.5_Å": "8 O, 2 Zn and 2 In", "bonds_broken": "3 In–O and 4 Zn–O", "bonds_made": "8 In–O and 4 Zn–O"}, "saddle": {"its_unstable_mode_moves_most": "O", "moving_O's_metals": "In at 2.03 Å (4 O), In at 2.13 Å (4 O), In at 2.22 Å (6 O), Zn at 2.40 Å (4 O)", "atoms_within_3.5_Å_of_the_moving_O_xyz": "O 0.00 0.00 0.00; In 1.84 -0.60 0.61; In -1.60 -1.15 0.81; In -0.27 0.02 -2.20; Zn -1.42 1.93 0.13; O -1.64 -1.69 -1.37; O 1.11 1.56 -2.04; O -2.00 1.49 -1.73; O -0.52 -2.99 0.88; O 0.33 -1.05 3.09; O 2.48 0.60 2.20; O 3.34 0.29 -0.52; O -0.11 3.40 0.09; In -0.01 -3.21 -1.21; Zn 0.49 0.89 3.29", "imaginary_wavenumber_cm⁻¹": 50}, "end": {"trapped_electrons": {"of_the_highest_filled_level": "In with 5 O has 15% (and gains 0.67 e), Zn with 3 O has 11% (and gains 0.32 e), Zn with 3 O has 7% (and gains 0.19 e)", "closest_of_those_metals": "In–Zn at 2.79 Å, against 3.02 in the perfect film"}, "metals_about_the_emptied_site": "InZn3"}, "end_over_the_start_eV": {"r²SCAN": 1.07, "HSE06": 1.14, "DD-PBE0": 1.14, "HISS": 1.18, "HSE06, relaxed": 1.13}, "barrier_eV": {"r²SCAN": 1.7, "HSE06": 1.82, "DD-PBE0": 1.84, "HISS": 2.02, "HSE06, relaxed": 1.8}, "barrier's_range_across_methods": {"eV": 0.32, "percent_of_their_mean": 18}, "zero-point_change_eV": -0.03, "rates": {"100 °C": {"prefactor_THz": 72.0, "log10_of_the_rate_per_second": {"r²SCAN": -9.1, "HSE06": -10.7, "DD-PBE0": -11.0, "HISS": -13.5, "HSE06, relaxed": -10.5}, "range_in_decades": 4.4}, "250 °C": {"prefactor_THz": 69.0, "log10_of_the_rate_per_second": {"r²SCAN": -2.5, "HSE06": -3.7, "DD-PBE0": -3.9, "HISS": -5.6, "HSE06, relaxed": -3.5}, "range_in_decades": 3.1}, "400 °C": {"prefactor_THz": 68.0, "log10_of_the_rate_per_second": {"r²SCAN": 1.1, "HSE06": 0.2, "DD-PBE0": 0.1, "HISS": -1.3, "HSE06, relaxed": 0.3}, "range_in_decades": 2.4}}}]}], "note_on_the_runs": "A run of rough relaxations has up to four, with the time of all and the steps of the longest.", "run_times": ["rough r²SCAN relaxations of a search, in our DFT code, 7 runs (161 atoms): 46 to 443 s each on 8 vCPUs (AMD EPYC).", "rough r²SCAN bands, with their saddles and descents, in our DFT code, 57 runs (161 atoms): 108 to 1,723 s each on 8 vCPUs (AMD EPYC, Intel Xeon).", "r²SCAN saddle search and single point, in our DFT code, 5 runs (161 atoms): 212 to 562 s each on 8 vCPUs (AMD EPYC, Intel Xeon).", "single points in HSE06, DD-PBE0, HISS, with the search for lower states, in our DFT code, 8 runs (161 atoms): 36 to 87 s each on one H200.", "HSE06 saddle search and single point, in our DFT code, 4 runs (161 atoms): 27 to 37 s each on one H200.", "r²SCAN relaxation and single point, in our DFT code, 4 runs (161 atoms): 181 to 279 s each on 8 vCPUs (AMD EPYC, Intel Xeon).", "HSE06 relaxation and single point, in our DFT code, 4 runs (161 atoms): 22 to 28 s each on one H200.", "the whole cell's rough r²SCAN force constants, by finite differences, in our DFT code, 6 runs (161 atoms): 154 to 174 s each on one H200.", "the whole cell's rough r²SCAN force constants, by finite differences, in our DFT code, 2 runs (161 atoms): 173 to 179 s each on one H100.", "single points in r²SCAN, HSE06, DD-PBE0, HISS, with the search for lower states, in our DFT code, 5 runs (161 atoms): 40 to 63 s each on one H100."]}